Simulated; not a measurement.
{"series": "Selective deposition: MoOCl₄ [tetrachlorooxomolybdenum] on a layer of each inhibitor on bare W(110)", "what_changes": "the inhibitor", "about": "These values are gathered from the members' own records, and the series may have further members that aren't given here. A pair of members is compared in the methods that have both. The methods disagree on it if two put it in opposite orders, each by more than any stated margin, and it's otherwise too close to tell if one is within that margin. Signs are counted likewise. A percentage is null where the mean size is within the margin. Agreement between methods doesn't show that they're right.", "quantities": [{"quantity": "the whole precursor's adsorption energy on the full layer, in eV", "methods_and_checks": ["Plane-wave PAW DFT on slabs in the DFT code. Learned potentials proposed the structures, r²SCAN+rVV10 converged them, and any other method is a single point on those. Energies have no zero-point terms. Each member has the fastest of its searched reactions, by transition-state theory at 250 °C and 10 Pa, so the sort can change along the series. A product can fall back until its by-product leaves, or until a further step uses it up, which is assumed to take a second. An H atom that splits off an arriving molecule on a metal is assumed not to return. The layer is one packing in a small periodic cell, on an ideal slab, and a missing molecule repeats in every cell. A real layer has a range of gaps, and boundaries and dirt, and can spread aside to make room. A co-reactant can also change it, as by hydrolysing a silane's remaining ligands. So these numbers don't say whether a real film grows. No barrier in a layer has been checked against a measurement. Forty cases on layers were searched again, from another seed and with twice the effort. In r²SCAN+rVV10, 76 bound states moved by 0.06 eV on average (5% of the binding), and three were lower by 0.2 to 0.9 eV. 126 reactions' tops moved by 0.15 eV (13% of their mean distance from the gas's level): 12 were lower by 0.2 to 1.3 eV, and 14 higher by 0.2 to 1.0. So the fastest rate at 250 °C moved over a hundredfold on 17 of 75 faces. Both searches share their potentials and their rules for sites, and can miss the same path. These are calculated steps on ideal slabs, and no forecast of whether or where a film grows, even where the methods agree. A rule that we built on such steps called 22 of 50 published cases of selective deposition rightly (44%), where always saying “no selectivity” gets 25."], "members": [{"member": "BuPO₃H₂ [butylphosphonic acid]", "note": "It's held by a transfer of charge, with no bond, and so this depends on its coverage.", "r²SCAN+rVV10": -2.44, "rev-vdW-DF2": -1.95, "optB88-vdW": -2.24}, {"member": "EtOH [ethanol]", "note": "It's held by a transfer of charge, with no bond, and so this depends on its coverage.", "r²SCAN+rVV10": -2.4, "rev-vdW-DF2": -1.91, "optB88-vdW": -2.17}, {"member": "Hacac [acetylacetone (enol)]", "note": "It's held by a transfer of charge, with no bond, and so this depends on its coverage.", "r²SCAN+rVV10": -1.81, "rev-vdW-DF2": -1.42, "optB88-vdW": -1.69}, {"member": "Si(nPr)(OMe)₃ [trimethoxy(propyl)silane]", "note": "It's held by a transfer of charge, with no bond, and so this depends on its coverage.", "r²SCAN+rVV10": -2.86, "rev-vdW-DF2": -2.47, "optB88-vdW": -2.8}, {"member": "SiMe₂(NMe₂)₂ [bis(dimethylamino)dimethylsilane]", "note": "No sound bound state of the whole precursor was found, but a pose reacted as DFT relaxed it."}, {"member": "SiMe₃(NMe₂) [(dimethylamino)trimethylsilane]", "r²SCAN+rVV10": -4.74, "rev-vdW-DF2": -4.04, "optB88-vdW": -4.18}, {"member": "aniline", "r²SCAN+rVV10": -3.51, "rev-vdW-DF2": -2.8, "optB88-vdW": -3.03}, {"member": "butanal", "note": "It binds more strongly beyond a barrier to its entry. It's held by a transfer of charge, with no bond, and so this depends on its coverage.", "r²SCAN+rVV10": -1.36, "rev-vdW-DF2": -1.06, "optB88-vdW": -1.33}, {"member": "hexyne [3-hexyne]", "note": "It's held by a transfer of charge, with no bond, and so this depends on its coverage.", "r²SCAN+rVV10": -1.75, "rev-vdW-DF2": -1.41, "optB88-vdW": -1.65}, {"member": "pyridine", "note": "It's held by a transfer of charge, with no bond, and so this depends on its coverage.", "r²SCAN+rVV10": -2.57, "rev-vdW-DF2": -2.15, "optB88-vdW": -2.42}]}, {"quantity": "the energy of the fastest reaction's top on the full layer, from the reactants, in eV"}, {"quantity": "the whole precursor's adsorption energy on the layer with one molecule missing, in eV", "methods_and_checks": ["Plane-wave PAW DFT on slabs in the DFT code. Learned potentials proposed the structures, r²SCAN+rVV10 converged them, and any other method is a single point on those. Energies have no zero-point terms. Each member has the fastest of its searched reactions, by transition-state theory at 250 °C and 10 Pa, so the sort can change along the series. A product can fall back until its by-product leaves, or until a further step uses it up, which is assumed to take a second. An H atom that splits off an arriving molecule on a metal is assumed not to return. The layer is one packing in a small periodic cell, on an ideal slab, and a missing molecule repeats in every cell. A real layer has a range of gaps, and boundaries and dirt, and can spread aside to make room. A co-reactant can also change it, as by hydrolysing a silane's remaining ligands. So these numbers don't say whether a real film grows. No barrier in a layer has been checked against a measurement. Forty cases on layers were searched again, from another seed and with twice the effort. In r²SCAN+rVV10, 76 bound states moved by 0.06 eV on average (5% of the binding), and three were lower by 0.2 to 0.9 eV. 126 reactions' tops moved by 0.15 eV (13% of their mean distance from the gas's level): 12 were lower by 0.2 to 1.3 eV, and 14 higher by 0.2 to 1.0. So the fastest rate at 250 °C moved over a hundredfold on 17 of 75 faces. Both searches share their potentials and their rules for sites, and can miss the same path. These are calculated steps on ideal slabs, and no forecast of whether or where a film grows, even where the methods agree. A rule that we built on such steps called 22 of 50 published cases of selective deposition rightly (44%), where always saying “no selectivity” gets 25."], "members": [{"member": "BuPO₃H₂ [butylphosphonic acid]", "note": "It's held by a transfer of charge, with no bond, and so this depends on its coverage.", "r²SCAN+rVV10": -2.88, "rev-vdW-DF2": -2.38, "optB88-vdW": -2.74}, {"member": "EtOH [ethanol]", "r²SCAN+rVV10": -4.75, "rev-vdW-DF2": -3.63, "optB88-vdW": -3.53}, {"member": "Hacac [acetylacetone (enol)]", "r²SCAN+rVV10": -6.11, "rev-vdW-DF2": -5.42, "optB88-vdW": -5.43}, {"member": "Si(nPr)(OMe)₃ [trimethoxy(propyl)silane]", "r²SCAN+rVV10": -6.55, "rev-vdW-DF2": -5.85, "optB88-vdW": -5.88}, {"member": "SiMe₂(NMe₂)₂ [bis(dimethylamino)dimethylsilane]", "r²SCAN+rVV10": -6.07, "rev-vdW-DF2": -5.38, "optB88-vdW": -5.33}, {"member": "SiMe₃(NMe₂) [(dimethylamino)trimethylsilane]", "r²SCAN+rVV10": -6.12, "rev-vdW-DF2": -5.37, "optB88-vdW": -5.39}, {"member": "aniline", "r²SCAN+rVV10": -6.29, "rev-vdW-DF2": -5.51, "optB88-vdW": -5.51}, {"member": "butanal", "r²SCAN+rVV10": -3.96, "rev-vdW-DF2": -3.23, "optB88-vdW": -3.56}, {"member": "hexyne [3-hexyne]", "r²SCAN+rVV10": -3.29, "rev-vdW-DF2": -2.8, "optB88-vdW": -2.97}, {"member": "pyridine", "r²SCAN+rVV10": -3.22, "rev-vdW-DF2": -2.09, "optB88-vdW": -2.14}]}, {"quantity": "the energy of the fastest reaction's top on the layer with one molecule missing, from the reactants, in eV"}]}